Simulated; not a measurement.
{"formula": "Y3Ga5SnO14", "space_group": "P321", "property": "band gap", "method": {"name": "HSE06, without phonons or spin–orbit coupling, but for the values that name the coupling", "program": "dft", "known_error": "In our tests on crystals other than halides to which it gave 4 to 6 eV, HSE06 missed 14 measured band gaps by 0.4 eV on average, nearly always too narrow, and 28 edges of absorption by as much, either way."}, "notes": ["HSE06's band edges were sought on its k-mesh, at points where the ground state's bands lie at or near their edges, and where its own levels pointed to a narrower gap. So a place that symmetry doesn't fix is usually taken from those bands, and is only rough.", "The change that spin–orbit coupling makes to the gap is from HSE06 made self-consistent with it.", "Coordinates of k are in the reciprocal axes of the conventional cell."], "values": {"band_gap_eV": 5.08, "gap_type": "indirect, but nearly direct", "valence_top_at": "near k = (0, 0, 0.2)", "conduction_bottom_at": "Γ", "least_direct_gap_eV": 5.1, "least_direct_gap_at": "Γ", "band_gap_with_spin_orbit_eV": 5.07, "least_direct_gap_with_spin_orbit_eV": 5.09}, "structure": {"cell": {"a": 7.997, "c": 5.099}, "sites": [["Y", "3e", 0.4266, 0, 0], ["Ga", "2d", "1/3", "2/3", 0.4647], ["Ga", "3f", 0.7554, 0, 0.5], ["Sn", "1a", 0, 0, 0], ["O", "2d", "1/3", "2/3", 0.8188], ["O", "6g", 0.0721, 0.2303, 0.7535], ["O", "6g", 0.1334, 0.6714, 0.2889]], "relaxed_in": "r²SCAN", "starting_structure": "a guess, made by putting other elements into another crystal's structure, and relaxing or resizing it with learned potentials"}, "ground_state": {"method": "r²SCAN", "program": "dft", "energy_above_hull_meV_per_atom": 64, "band_gap_eV": 4.03, "band_gap_with_spin_orbit_eV": 4.02, "magnetic_order": "none"}, "notes_on_the_results": {"notes": ["At their nearest, the two edges' k-points lie 0.25 Å⁻¹ apart."]}, "run_times": {"this_property": ["HSE06 single point with band energies, 2 runs (23 atoms): 18 s (18 k-points, bands at 1 k-point) and 48 s (36 k-points, bands at 4 k-points) on 16 vCPUs (AMD EPYC).", "HSE06+SOC single point with band energies (23 atoms, 18 k-points, bands at 1 k-point): 76 s on 32 vCPUs (AMD EPYC).", "Together these used 58 vCPU-minutes."]}}